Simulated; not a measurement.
{"formula": "La3Rh2Ir", "space_group": "C2/m", "property": "orbital make-up of the electronic states", "method": {"name": "r²SCAN, with Löwdin's projections of the states", "program": "our DFT code", "known_error": "In our tests on 61 crystals, our DFT code and VASP agreed within 0.05 eV on a centre and 1 point on a share nine times in ten, but another choice of orbitals often changes a share by 10 to 60% of itself, and typically moves a centre by 0.1 eV, or by 0.3 for an early metal's d and 0.7 for a metal's p."}, "notes": ["Our DFT code projects the states on free atoms' orbitals, made orthogonal by Löwdin's method, and our own script averages over energy, so counts and shares are approximate.", "A shell's centre is the mean energy of the middle 80% of its filled states, over all its element's atoms, and its marks are the means around their 10% and 90% points. Its count includes its share of the bonds, so a formally empty shell has one too.", "Energies are from the Fermi level, and states are counted down to −12 eV, or −17 for La 5d. A shell may have gaps between its marks, so its centre is a mean and needn't be a level. Weight in a distant band can pull a mark far out, and the centre too.", "Densities of states are of both spins, and are converged to about 5%, except beside narrow peaks and in dips. Those at the Fermi level are averaged over about 0.1 eV, so beside a steep edge they take in its tail.", "The rest of the states lies in shells that aren't named, such as most elements' outer s, or in no orbital, as between the atoms. Most metals' empty p shells aren't projected on, so their neighbours' counts and shares take in part of that weight.", "The d shell of La is wide enough to take in part of the neighbours' states, so its weight in the filled states and at the Fermi level can be too high.", "The f shell of La is empty in the free atom, so its count is mixed in from other states, and its weight in the filled states and at the Fermi level depends much on the projection.", "These states are calculated without spin–orbit coupling, which would split Ir 5d."], "values": {"filled_shells": {"La 5d": {"electrons_per_atom": 2.1, "centre_eV": -2.38, "lower_mark_eV": -3.7, "upper_mark_eV": -0.7}, "La 4f": {"electrons_per_atom": 0.2, "centre_eV": -2.02, "lower_mark_eV": -3.0, "upper_mark_eV": -0.9}, "Rh 4d": {"electrons_per_atom": 8.4, "centre_eV": -2.23, "lower_mark_eV": -3.2, "upper_mark_eV": -1.2}, "Ir 5d": {"electrons_per_atom": 8.1, "centre_eV": -2.38, "lower_mark_eV": -3.3, "upper_mark_eV": -1.2}}, "states_at_the_fermi_level_per_eV_per_atom": 0.34, "mean_states_per_eV_per_atom_in_ranges_from_the_fermi_level": {"−1.5 to 0 eV": 0.79, "−0.3 to 0 eV": 0.28, "0 to 0.3 eV": 0.42, "0 to 1.5 eV": 0.64}, "shares_at_the_fermi_level_percent": {"La 5d": 57, "Rh 4d": 7, "La 4f": 5, "Ir 5d": 4, "the rest": 27}, "states_at_the_fermi_level_per_eV_per_atom_of_its_element": {"La 5d": 0.39, "La 4f": 0.032, "Rh 4d": 0.077, "Ir 5d": 0.077}}, "structure": {"cell": {"a": 14.005, "b": 4.425, "c": 9.656, "beta": 94.22}, "sites": [["La", "4i", 0.0273, 0, 0.3064], ["La", "4i", 0.3058, 0, 0.361], ["La", "4i", 0.362, 0, 0.9715], ["Rh", "4i", 0.1672, 0, 0.8333], ["Rh", "4i", 0.3324, 0, 0.6656], ["Ir", "2a", 0, 0, 0], ["Ir", "2d", 0, 0.5, 0.5]], "relaxed_in": "r²SCAN", "starting_structure": "a guess, made by putting other elements into another crystal's structure, and relaxing or resizing it with learned potentials"}, "ground_state": {"method": "r²SCAN", "program": "our DFT code", "energy_above_hull_meV_per_atom": 0, "magnetic_order": "none"}, "notes_on_the_results": {"notes": ["Within 1.5 eV of the Fermi level the density of states, per eV and atom and averaged over about 0.1 eV, is highest (1.74) at −1.35 eV. Within 1.5 eV of the Fermi level it is lowest (0.24) at −0.30 eV."]}, "run_times": {"this_property": ["Our DFT code, r²SCAN single point with density of states (12 atoms, 324 k-points, 1,792-point k-mesh for the density of states): 87 s on 16 vCPUs (AMD EPYC)."]}}